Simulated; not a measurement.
{"property": "how strain changes a point defect's energies", "host": "wurtzite GaN", "formula": "GaN", "defect": "Be on a site of Ga paired with Si on a site of Ga", "symbol": "Be_Ga–Si_Ga", "method": "Plane-wave PAW DFT, in a supercell of 156 sites with one k-point away from Γ, Gaussian smearing of 0.01 eV and no symmetry, at 0 K and without vibrations, dispersion or spin–orbit coupling. Each charge starts from its own lowest site, structure and spin, which a search of many sites, rebonded shapes and random moves had found in r²SCAN and HSE06, without strain and with an older build. HSE06 relaxed the atoms to 0.005 eV/Å without strain, and to 0.01 at each strain of the series. DD-r²SCAN and r²SCAN each moved the atoms again, without strain. Each method has its own lattice and elastic constants, and its cutoff's middle is 510 eV in HSE06, 570 eV in DD-r²SCAN and 570 eV in r²SCAN. DD-r²SCAN is a dielectric-dependent global hybrid on r²SCAN, whose 18.4% of exact exchange is the inverse of r²SCAN's optical permittivity. G₀W₀ gives only the slope of the host's gap, on r²SCAN's orbitals and lattice and among 6×6×2 k-points, and warned that its gap or screening isn't converged. Each relaxed cell was searched for lower electronic states. A strained one starts from the unstrained structure and magnetic order, so another form may come lower under strain. Dipoles come from the stress less the perfect supercell's, averaged over the defect's own symmetry.", "known_error": "Against measurements, and as a share of their mean size, HSE06 missed the volumes of 12 dopants in Si, Ge, GaAs and diamond by 20% on average, the pressure shifts of 16 levels in Si, Ge, GaAs and InP by 19%, and the traceless dipoles of 6 defects in Si and diamond by 26%, with every clear sign right. Most of those levels' shifts are largely the band's own. No other host was checked, and so no oxide or nitride.", "definitions": "Strain and stress are positive in tension. The conventional cell's a lies along x and its b in the plane of x and y, and tensors are listed as xx, yy, zz, yz, xz and xy. The elastic dipole is minus the formation energy's slope in the strain, with the atoms' chemical potentials fixed. The relaxation volume is that energy's slope in the pressure, where 1 Å³ is 6.24 meV/GPa. It's the crystal's change of volume at a fixed number of sites. An atom's listed neighbours are only its nearest, and may leave out bonds that are over about a tenth longer. Under biaxial strain the crystal is a film on the named plane with a free face, and under uniaxial stress a bar along the named direction with free sides, both by linear elasticity. Slopes are for the printed orientation under each equivalent plane or direction. The series takes at each sign the one that lowers the energy most, as if the defect could turn. The values hold only for the printed form and its copies under the host's symmetry. Any form on an unlike site or along an unlike bond (basal instead of along c, or the reverse) wasn't strained, though it can lie close in energy and have slopes of the other sign.", "notes": [], "host_crystal": {"space_group": "P6_3mc", "a_b_c_Å": {"HSE06": [3.185, 3.185, 5.178], "DD-r²SCAN": [3.171, 3.171, 5.157], "r²SCAN": [3.184, 3.184, 5.184]}, "volume_per_atom_Å3": {"HSE06": 11.37, "DD-r²SCAN": 11.23, "r²SCAN": 11.38}, "bulk_modulus_GPa": {"HSE06": 199, "DD-r²SCAN": 209, "r²SCAN": 196}, "elastic_constants_in_HSE06_GPa": {"C11": 368, "C12": 134, "C13": 96, "C33": 402, "C44": 101, "C66": 117}, "band_gap_eV": {"HSE06": 3.22, "DD-r²SCAN": 3.81, "r²SCAN": 2.37}, "gap_under_pressure_meV_per_GPa": {"HSE06": 38.6, "DD-r²SCAN": 37.6, "r²SCAN": 35.7, "G₀W₀": 46.2}}, "states": [{"charge": 0, "net_spin_μB": 0, "structure_in_HSE06": {"point_group_within_0.1_Å": "m", "in_words": "One Be has 3 N at 1.77 to 1.80 Å and 1 N at 2.02 Å, and lies on a site of Ga, which in the perfect crystal has 4 neighbours at a mean 1.95 Å. One Si has 4 N at 1.75 to 1.81 Å, and lies on a site of Ga, which in the perfect crystal has 4 neighbours at a mean 1.95 Å.", "nearest_atoms_Å": ["Be -0.77 0.44 -1.31", "Si 0.77 -0.44 1.31", "N -0.66 0.38 0.70", "N 0.69 -0.40 -1.87", "N 2.25 0.38 0.76", "N 0.80 -2.14 0.76", "N -0.79 2.17 -1.84", "N -2.27 -0.40 -1.83", "N 0.80 -0.46 3.12"]}, "Bader_charges_and_volumes_in_HSE06": "Be +1.72 e and 1.8 Å³; Si +3.11 e and 3.5 Å³; the perfect host's Ga +1.69 e and 9.1 Å³; the perfect host's N -1.69 e and 13.7 Å³", "elastic_dipole_eV": {"HSE06": [-16.3, -16.0, -14.2, 0.0, 0.0, 0.2], "DD-r²SCAN": [-16.3, -16.1, -14.3, 0.0, 0.0, 0.2], "r²SCAN": [-15.7, -15.5, -13.9, 0.0, 0.0, 0.2]}, "relaxation_volume_Å3": {"HSE06": -12.5, "DD-r²SCAN": -11.9, "r²SCAN": -12.3}, "slopes_of_the_formation_energy": {"meV_per_%_of_biaxial_strain": {"(0 0 1)": {"HSE06": 255, "DD-r²SCAN": 255, "r²SCAN": 246}}, "meV_per_%_of_strain_under_uniaxial_stress": {"[1 0 0], [0 1 0]": {"HSE06": 88, "DD-r²SCAN": 87, "r²SCAN": 85}, "[1 1 0]": {"HSE06": 83, "DD-r²SCAN": 82, "r²SCAN": 80}}}}], "agreement_of_the_methods": "Each of the defect's volumes and slopes has 3 methods. Of the 4 that aren't close to zero, they agree on every sign, and their range is a median 4% of the largest size.", "series_in_HSE06": {"hydrostatic_pressure": {"volume_change_%": [-1.5, 0.0, 1.5], "pressure_GPa": [3.09, 0.0, -2.88], "band_gap_eV": [3.341, 3.225, 3.11], "charge_0": {"change_in_formation_energy_meV": [-238, 0, 226], "mean_distance_from_Be_to_its_3_nearest_N_Å": [1.783, 1.792, 1.801], "mean_distance_from_Si_to_its_4_nearest_N_Å": [1.776, 1.784, 1.79]}}, "biaxial_strain_on_(0 0 1)": {"strain_%": [-2.0, -1.0, 0.0, 1.0, 2.0], "stress_GPa": [-9.77, -4.71, 0.0, 4.37, 8.4], "volume_change_per_unit_strain": 1.52, "band_gap_eV": [3.321, 3.282, 3.225, 3.094, 2.944], "charge_0": {"change_in_formation_energy_meV": [-538, -262, 0, 246, 476], "mean_distance_from_Be_to_its_3_nearest_N_Å": [1.747, 1.769, 1.792, 1.817, 1.842], "mean_distance_from_Si_to_its_4_nearest_N_Å": [1.768, 1.776, 1.784, 1.791, 1.799]}}, "uniaxial_stress_along_[1 0 0]_unless_another_is_named": {"strain_%": [-1.0, 0.0, 1.0], "stress_GPa": [-3.15, 0.0, 3.02], "volume_change_per_unit_strain": 0.52, "band_gap_eV": [3.206, 3.225, 3.166], "charge_0": {"direction": ["[1 0 0]", null, "[1 1 0]"], "change_in_formation_energy_meV": [-89, 0, 82], "mean_distance_from_Be_to_its_3_nearest_N_Å": [1.784, 1.792, 1.801], "mean_distance_from_Si_to_its_4_nearest_N_Å": [1.781, 1.784, 1.786]}}}, "run_times": ["HSE06 relaxation and search for lower states of the perfect supercell, in the DFT code (156 atoms): 30 s on one H200.", "HSE06 relaxation and search for lower states, in the DFT code (156 atoms): 29 s on one H100.", "HSE06 relaxations and searches for lower states under strain of the perfect supercell, in the DFT code, 3 runs (156 atoms): 46 to 88 s each on one H200.", "HSE06 relaxations and searches for lower states under strain of the perfect supercell, in the DFT code (156 atoms): 52 s on one H100.", "HSE06 relaxations and searches for lower states under strain, in the DFT code (156 atoms): 212 s on one H100.", "DD-r²SCAN relaxation and search for lower states of the perfect supercell, in the DFT code (156 atoms): 40 s on one H200.", "DD-r²SCAN relaxation and search for lower states, in the DFT code (156 atoms): 41 s on one H100.", "r²SCAN relaxation and search for lower states of the perfect supercell, in the DFT code (156 atoms): 181 s on 8 vCPUs (AMD EPYC).", "r²SCAN relaxation and search for lower states, in the DFT code (156 atoms): 198 s on 8 vCPUs (AMD EPYC 9755)."]}